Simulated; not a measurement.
{"formula": "Sr2PdP3", "space_group": "P2_1/c", "property": "orbital make-up of the electronic states", "method": {"name": "r²SCAN, with Löwdin's projections of the states", "program": "our DFT code", "known_error": "In our tests on 61 crystals, our DFT code and VASP agreed within 0.05 eV on a centre and 1 point on a share nine times in ten, but another choice of orbitals often changes a share by 10 to 60% of itself, and typically moves a centre by 0.1 eV, or by 0.3 for an early metal's d and 0.7 for a metal's p."}, "notes": ["Our DFT code projects the states on free atoms' orbitals, made orthogonal by Löwdin's method, and our own script averages over energy, so counts and shares are approximate.", "A shell's centre is the mean energy of the middle 80% of its filled states, over all its element's atoms, and its marks are the means around their 10% and 90% points. Its count includes its share of the bonds, so a formally empty shell has one too.", "Energies are from the Fermi level, and states are counted down to −12 eV, or −17 for P 3p. A shell may have gaps between its marks, so its centre is a mean and needn't be a level. Weight in a distant band can pull a mark far out, and the centre too.", "Densities of states are of both spins, and are converged to about 5%, except beside narrow peaks and in dips. Those at the Fermi level are averaged over about 0.1 eV, so beside a steep edge they take in its tail.", "The rest of the states lies in shells that aren't named, such as most elements' outer s, or in no orbital, as between the atoms. Most metals' empty p shells aren't projected on, so their neighbours' counts and shares take in part of that weight.", "The empty d shell of Sr is projected on for the shares, and not for the counts.", "The d shell of Sr is wide enough to take in part of the neighbours' states, so its weight at the Fermi level can be too high."], "structure": {"cell": {"a": 6.226, "b": 7.064, "c": 12.333, "beta": 93.21}, "sites": [["Sr", "4e", 0.124, 0.2397, 0.1684], ["Sr", "4e", 0.345, 0.7505, 0.5615], ["Pd", "4e", 0.3753, 0.5894, 0.3109], ["P", "4e", 0.1656, 0.1162, 0.9132], ["P", "4e", 0.178, 0.0762, 0.4074], ["P", "4e", 0.407, 0.5801, 0.8075]], "relaxed_in": "r²SCAN", "starting_structure": "a guess, made by putting other elements into another crystal's structure, and relaxing or resizing it with learned potentials"}, "values": {"filled_shells": {"Pd 4d": {"electrons_per_atom": 9.4, "centre_eV": -3.34, "lower_mark_eV": -5.1, "upper_mark_eV": -1.7}, "P 3p": {"electrons_per_atom": 4.0, "centre_eV": -3.39, "lower_mark_eV": -7.0, "upper_mark_eV": -0.8}}, "states_at_the_fermi_level_per_eV_per_atom": 0.42, "mean_states_per_eV_per_atom_in_ranges_from_the_fermi_level": {"−1.5 to 0 eV": 0.4, "−0.3 to 0 eV": 0.4, "0 to 0.3 eV": 0.36, "0 to 1.5 eV": 0.14}, "shares_at_the_fermi_level_percent": {"P 3p": 56, "Sr 4d": 20, "Pd 4d": 15, "the rest": 9}, "states_at_the_fermi_level_per_eV_per_atom_of_its_element": {"Sr 4d": 0.25, "Pd 4d": 0.36, "P 3p": 0.47}}, "ground_state": {"method": "r²SCAN", "program": "our DFT code", "energy_above_hull_meV_per_atom": 7, "magnetic_order": "none"}, "notes_on_the_results": {"notes": ["Within 1.5 eV of the Fermi level the density of states, per eV and atom and averaged over about 0.1 eV, is highest (0.50) at −0.45 eV. Unaveraged, it is under 0.002, as in a gap or a very light band, from about +0.59 to +1.29 eV."]}, "run_times": {"this_property": ["Our DFT code, r²SCAN single point with density of states, 2 runs (24 atoms, 90 k-points, 660-point k-mesh for the density of states): 1.9 to 2.8 min each on 16 vCPUs.", "Of these, the runs added for the analysis of the shells (methods run: r²SCAN) used 45 vCPU-minutes.", "Of these, the runs added for the analysis of the Fermi level (methods run: r²SCAN) used 30 vCPU-minutes.", "A calculation may also rest on runs that weren't added for it."]}}